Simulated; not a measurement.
{"material": "R-3m RbTbSe₂(10-14) on P2₁/c ZrO₂(110)", "family": "junctions of semiconductors and insulators", "design": {"substrate": "ZrO2", "film": "RbTbSe2", "fit": 1}, "method": "One abrupt interface between two stoichiometric slabs in vacuum, at 0 K, with the film strained to the substrate. Indices are on the axes of each space group's standard setting. Each crystal was relaxed beforehand in r²SCAN+rVV10 in VASP. The learned potential PET-MAD ranked its faces and endings, and with D3 chose the arrangement, and but for magnetic metals and some other magnets set the film's thinning and inner displacements and each slab's far face, which DFT holds as they are. r²SCAN+rVV10 in our DFT code (PAW, 480 eV, dipole correction) relaxed up to 6 Å on each side of the interface, and the same atoms of each slab alone, for up to three pairs of endings. The values are those of the pair with the highest work of separation less the cost of its two cuts, which is the potential's less what the bare slabs gain in DFT. Band edges are those of the unstrained bulk crystals in HSE06, plus any spin–orbit shift from r²SCAN in VASP, lined up by the atoms' potentials in each slab's middle, and followed to the interface along any field there.", "check_against_measurements": {"summary": "The valence offsets were compared with published measurements on 103 pairs, whatever face was measured, and the conduction offsets on 40, many of them derived from measured gaps. They were 0.91 and 0.93 eV off (root mean square). Half of the valence offsets were within 0.38 eV, but 19 missed by over 1 eV, and the worst by 3.9 eV. Sorted afterwards, those with a face that is said to be made neutral by a partly filled plane, or with a warning of a field, did no better than predicting no change, and those with a gap of over 6 eV were about 1.2 eV off. The work and the dipole are unchecked. About a fifth of the library was added after this comparison: most of its magnets, ordered alloys and semimetals, every crystal of over 24 atoms, and those with Pr, Nd or a noble gas.", "properties": {"valence offset": {"bar": "missed, with a mean error in a change of 0.92 eV, against a bar of 0.35 and 1.76 for predicting no change", "least_change_taken_as_resolved": "0.95 eV"}, "conduction offset": {"bar": "missed, with a mean error in a change of 0.70 eV, against a bar of 0.35 and 1.42 for predicting no change", "least_change_taken_as_resolved": "0.95 eV"}}}, "known_limit": "Where our DFT code holds a lanthanide's 4f shell in the core, it uses pslibrary's PAW files with an added f projector. That projector was set by agreement with VASP, so a repeat in VASP isn't wholly independent.", "warnings": ["The 4f electrons of Tb are held in the core, as for a trivalent atom, by pslibrary's PAW files with an added f projector that was set by agreement with VASP.", "Nothing tests how far the two crystals would react in time, or whether this interface could be grown. Other faces, endings or oxygen contents can give very different values."], "substrate": {"formula": "ZrO2", "space_group": "P2_1/c", "lattice_lengths_A": [5.141, 5.22, 5.318], "face": "(110)", "cells_in_the_ending": 1, "outer_planes_before_relaxing": "ZrO₃, Zr at 0.5 Å, O at 0.8 Å, O at 1.5 Å", "on_the_relaxed_bare_face": "each element's outermost atom lies at a depth of 0.0 Å for O and 0.4 Å for Zr", "hse06_gap_eV": 5.2, "r2scan_rvv10_gap_without_spin_orbit_coupling_eV": 4.13, "spin_orbit_coupling_included": true, "bare_ionisation_energy_eV": 6.92, "bare_electron_affinity_eV": 1.72}, "film": {"formula": "RbTbSe2", "space_group": "R-3m", "lattice_lengths_A": [4.215, 4.215, 23.7], "face": "(10-14)", "cells_in_the_ending": 1, "outer_planes_before_relaxing": "RbTbSe, Se at 0.4 Å", "on_the_relaxed_bare_face": "each element's outermost atom lies at a depth of 0.0 Å for Rb, 0.0 Å for Se and 0.5 Å for Tb", "note": "The lattice lengths are the unstrained crystal's, and the bare levels the strained film's.", "hse06_gap_eV": 2.54, "r2scan_rvv10_gap_without_spin_orbit_coupling_eV": 2.22, "spin_orbit_coupling_included": true, "bare_ionisation_energy_eV": 4.82, "bare_electron_affinity_eV": 2.28}, "fit": "3 cells of RbTbSe₂(10-14) on 3 of ZrO₂(110), with [20-2-1] along [1-1-1], in 116.1 Å² and 252 atoms; the film is strained by +4.0% and −4.8% in the plane and +0.2% along its normal", "values": {"valence_offset_eV": 2.14, "conduction_offset_eV": -0.52, "work_of_separation_J_per_m2": 0.71, "shortest_distance_across_A": 2.23, "interface_dipole_eV": 0.05, "alignment": "straddling (type I), with the lower conduction edge in RbTbSe₂ and the higher valence edge in RbTbSe₂"}, "standard_errors": {}, "definitions": {"valence_offset_eV": "The film's valence edge less the substrate's.", "conduction_offset_eV": "The film's conduction edge less the substrate's.", "work_of_separation_J_per_m2": "The energy to part the interface into two relaxed slabs, with the film still strained.", "shortest_distance_across_A": "The shortest distance between an atom of the substrate and one of the film.", "interface_dipole_eV": "How far joining raises the film's levels against the substrate's, from where a common vacuum level puts them."}, "search": ["the learned potential PET-MAD, with D3's dispersion, relaxed 32 placings, and has a work of separation of 0.75 J/m² for this one", "ZrO₂ ends, before relaxing and in one cell of its face, in ZrO₃, Zr at 0.5 Å, O at 0.8 Å, O at 1.5 Å", "RbTbSe₂ ends, before relaxing and in one cell of its face, in RbTbSe, Se at 0.4 Å", "the potential has no spin, and was given Y in place of Tb"], "other_endings": [], "bonding": "shortest distance across 2.23 Å (Tb–O, the film's atom first); contacts within 1.17 times their covalent radii and 0.7 Å of both atoms' shortest: Tb–O 1.7 per nm² at 2.23–2.34 Å, Rb–O 5.2 per nm² at 2.85–3.23 Å, Se–Zr 5.2 per nm² at 2.90–3.42 Å, Rb–Zr 0.9 per nm² at 3.37 Å, Tb–Zr 0.9 per nm² at 3.58 Å", "structure": {"cell_A": [[-6.149, 7.28, 0.0], [-9.806, -7.28, 0.0], [0.0, 0.0, 50.4]], "symbols": "O O O Zr Zr O O Zr Zr O O O O O O Zr Zr O O Zr Zr O O O O O O Zr Zr O O Zr Zr O O O O O O Zr Zr O O Zr Zr O O O O O O Zr Zr O O Zr Zr O O O O O O Zr Zr O O Zr Zr O O O O O O Zr Zr O O Zr Zr O O O O O O Zr Zr O O Zr Zr O O O O O O Zr Zr O O Zr Zr O O O O O O Zr Zr O O Zr Zr O O O O O O Zr Zr O O Zr Zr O O O O O O Zr Zr O O Zr Zr O O O O O O Zr Zr O O Zr Zr O O O O O O Zr Zr O O Zr Zr O O O O O O Zr Zr O O Zr Zr O O O Se Rb Tb Se Se Rb Tb Se Se Rb Tb Se Se Rb Tb Se Se Rb Tb Se Se Rb Tb Se Se Rb Tb Se Se Rb Tb Se Se Rb Tb Se Se Rb Tb Se Se Rb Tb Se Se Rb Tb Se Se Rb Tb Se Se Rb Tb Se Se Rb Tb Se Se Rb Tb Se Se Rb Tb Se Se Rb Tb Se", "substrate_atoms": 180, "positions_from_the_learned_potential_A": [[-7.86, 4.17, 7.7], [-4.23, -3.01, 7.75], [-1.4, -0.11, 7.83], [-9.2, 2.59, 8.07], [-2.95, -1.35, 8.2], [-9.33, 0.49, 8.03], [-5.56, 2.27, 9.19], [-6.53, 4.09, 9.32], [-5.7, 0.22, 9.48], [-8.2, 2.71, 9.72], [-4.43, -1.46, 9.79], [-7.94, 5.72, 9.9], [-6.9, 0.65, 11.25], [-9.55, 0.74, 11.33], [-6.54, 3.64, 11.42], [-3.04, -1.03, 11.56], [-8.27, 2.4, 11.77], [-9.2, 4.22, 12.01], [-4.79, -1.31, 12.74], [-5.68, 0.51, 13.04], [-4.79, -3.32, 13.24], [-2.13, -0.69, 13.34], [-9.71, 2.19, 13.45], [-7.05, 2.24, 13.5], [-6.91, 4.42, 14.9], [-9.57, 4.47, 14.95], [-5.68, 0.07, 15.06], [-8.34, 2.69, 15.17], [-2.13, -1.13, 15.36], [-8.34, 0.69, 15.67], [-10.11, 2.43, 16.37], [-4.85, -3.02, 16.68], [-10.11, 0.43, 16.88], [-7.45, 3.06, 16.98], [-3.56, -1.35, 17.09], [-7.05, 5.98, 17.14], [-6.08, 0.88, 18.54], [-8.74, 0.94, 18.59], [-4.85, -3.47, 18.7], [-2.19, -0.84, 18.8], [-7.45, 2.61, 19.0], [-8.34, 4.44, 19.31], [-3.96, -1.11, 19.99], [-10.16, 0.73, 20.28], [-10.09, 4.17, 20.48], [-1.3, -0.49, 20.65], [-8.86, 2.4, 20.75], [-6.23, 2.45, 20.79], [-6.08, 4.61, 22.17], [-8.73, 4.64, 22.26], [-10.17, 0.42, 22.29], [-7.48, 2.94, 22.51], [-1.31, -0.9, 22.72], [-7.4, 0.89, 22.94], [-9.17, 2.61, 23.84], [-4.03, -2.81, 23.91], [-9.1, 0.51, 24.0], [-6.67, 3.47, 24.42], [-2.8, -1.1, 24.32], [-6.11, 6.26, 24.24], [-12.34, -3.11, 7.7], [-5.06, 4.27, 7.75], [-12.04, -0.11, 7.83], [-3.88, 2.59, 8.07], [-13.59, -1.35, 8.2], [-4.01, 0.49, 8.03], [-10.05, -5.01, 9.19], [-11.02, -3.19, 9.32], [-0.38, 0.22, 9.48], [-2.88, 2.71, 9.72], [-5.26, 5.82, 9.79], [-12.43, -1.56, 9.9], [-1.58, 0.65, 11.25], [-4.23, 0.74, 11.33], [-11.03, -3.64, 11.42], [-13.68, -1.03, 11.56], [-2.95, 2.4, 11.77], [-3.88, 4.22, 12.01], [-5.62, 5.97, 12.74], [-10.16, -6.77, 13.04], [-5.62, 3.96, 13.24], [-12.77, -0.69, 13.34], [-4.39, 2.19, 13.45], [-11.54, -5.04, 13.5], [-11.4, -2.86, 14.9], [-4.25, 4.47, 14.95], [-0.36, 0.07, 15.06], [-3.02, 2.69, 15.17], [-12.77, -1.13, 15.36], [-3.02, 0.69, 15.67], [-4.79, 2.43, 16.37], [-5.68, 4.26, 16.68], [-4.79, 0.43, 16.88], [-11.94, -4.22, 16.98], [-14.2, -1.35, 17.09], [-11.54, -1.3, 17.14], [-0.76, 0.88, 18.54], [-3.42, 0.94, 18.59], [-5.68, 3.81, 18.7], [-12.82, -0.84, 18.8], [-11.94, -4.67, 19.0], [-12.82, -2.84, 19.31], [-14.58, -1.1, 20.04], [-4.86, 0.73, 20.25], [-4.79, 4.16, 20.5], [-11.91, -0.47, 20.63], [-3.58, 2.4, 20.69], [-10.73, -4.81, 20.79], [-10.54, -2.59, 22.11], [-13.22, -2.52, 22.28], [-4.83, 0.21, 22.25], [-12.02, -4.34, 22.45], [-11.86, -0.91, 22.66], [-2.23, 0.93, 22.98], [-4.12, 2.61, 23.43], [-4.89, 4.46, 23.93], [-4.02, 0.59, 23.94], [-11.13, -3.95, 24.19], [-13.44, -1.3, 24.68], [-10.59, -0.96, 24.27], [-7.03, -3.11, 7.7], [-9.54, -3.01, 7.75], [-6.72, -0.11, 7.83], [-8.37, -4.69, 8.07], [-8.27, -1.35, 8.2], [-14.65, 0.49, 8.03], [-10.88, 2.27, 9.19], [-5.7, -3.19, 9.32], [-11.02, 0.22, 9.48], [-7.37, -4.57, 9.72], [-9.75, -1.46, 9.79], [-7.11, -1.56, 9.9], [-12.22, 0.65, 11.25], [-14.87, 0.74, 11.33], [-5.71, -3.64, 11.42], [-8.36, -1.03, 11.56], [-7.43, -4.88, 11.77], [-8.37, -3.06, 12.01], [-10.11, -1.31, 12.74], [-11.0, 0.51, 13.04], [-10.11, -3.32, 13.24], [-7.45, -0.69, 13.34], [-8.88, -5.09, 13.45], [-12.37, 2.24, 13.5], [-6.08, -2.86, 14.9], [-8.74, -2.81, 14.95], [-10.99, 0.07, 15.06], [-7.51, -4.58, 15.17], [-7.45, -1.13, 15.36], [-13.65, 0.69, 15.67], [-9.28, -4.85, 16.37], [-10.16, -3.02, 16.68], [-9.28, -6.85, 16.88], [-6.62, -4.22, 16.98], [-8.88, -1.35, 17.09], [-6.22, -1.3, 17.14], [-11.4, 0.88, 18.54], [-14.06, 0.94, 18.59], [-10.16, -3.47, 18.7], [-7.51, -0.84, 18.8], [-6.62, -4.67, 19.0], [-7.5, -2.84, 19.31], [-9.26, -1.1, 20.03], [-9.35, -6.56, 20.31], [-9.25, -3.14, 20.47], [-6.62, -0.51, 20.62], [-8.05, -4.92, 20.72], [-11.55, 2.47, 20.81], [-5.2, -2.62, 22.15], [-7.89, -2.78, 22.22], [-9.37, -6.82, 22.36], [-6.62, -4.39, 22.54], [-6.59, -1.03, 22.67], [-12.89, 0.83, 23.02], [-8.45, -4.65, 24.1], [-9.48, -2.82, 23.86], [-14.55, 0.54, 24.11], [-5.7, -3.95, 24.22], [-8.07, -1.28, 24.16], [-5.31, -1.04, 24.39], [-14.76, 0.4, 42.68], [-8.89, -3.55, 42.7], [-11.99, 0.14, 42.2], [-9.11, -0.25, 42.26], [-11.91, 0.07, 39.44], [-6.03, -3.92, 39.38], [-9.03, -0.33, 39.37], [-9.45, -3.1, 39.18], [-12.35, -2.71, 36.46], [-12.55, 0.56, 36.25], [-9.47, -3.08, 36.25], [-6.59, -3.44, 36.04], [-9.45, -3.0, 33.34], [-9.65, 0.27, 33.14], [-6.57, -3.37, 33.14], [-13.11, 1.12, 32.93], [-9.9, -5.78, 30.24], [-9.99, -2.51, 30.18], [-13.25, 1.19, 30.02], [-10.34, 0.84, 30.01], [-13.19, 1.14, 27.03], [-10.59, -5.24, 26.69], [-13.31, -1.68, 26.94], [-10.51, -2.05, 27.09], [-11.49, 2.83, 42.68], [-5.62, -1.12, 42.7], [-8.72, 2.56, 42.2], [-5.84, 2.17, 42.26], [-8.65, 2.49, 39.44], [-2.76, -1.49, 39.38], [-5.76, 2.1, 39.37], [-6.19, -0.67, 39.18], [-9.08, -0.29, 36.46], [-9.28, 2.99, 36.25], [-6.2, -0.65, 36.25], [-3.33, -1.02, 36.04], [-6.18, -0.58, 33.34], [-6.38, 2.7, 33.14], [-3.3, -0.94, 33.14], [-9.84, 3.55, 32.93], [-6.57, -3.32, 30.22], [-6.85, -0.07, 29.88], [-9.84, 3.64, 30.01], [-7.03, 3.19, 29.75], [-9.93, 3.62, 27.06], [-6.97, -2.78, 26.45], [-10.39, 0.75, 27.32], [-7.74, 0.61, 26.58], [-8.22, 5.25, 42.68], [-2.35, 1.3, 42.7], [-5.45, 4.99, 42.2], [-12.38, -2.68, 42.26], [-5.38, 4.92, 39.44], [-9.3, -6.35, 39.38], [-12.29, -2.76, 39.37], [-2.92, 1.75, 39.18], [-5.81, 2.14, 36.46], [-6.01, 5.41, 36.25], [-2.93, 1.78, 36.25], [-9.86, -5.87, 36.04], [-2.91, 1.85, 33.34], [-12.91, -2.15, 33.14], [-9.84, -5.79, 33.14], [-6.57, 5.97, 32.93], [-3.29, -0.88, 30.28], [-3.52, 2.4, 29.94], [-6.53, 5.93, 30.01], [-13.48, -1.62, 29.88], [-6.43, 6.02, 27.23], [-3.68, -0.5, 27.12], [-7.08, 3.32, 26.59], [-4.2, 2.8, 26.5]], "relaxed_positions_A": [[-7.86, 4.17, 7.7], [-4.23, -3.01, 7.75], [-1.4, -0.11, 7.83], [-9.2, 2.59, 8.07], [-2.95, -1.35, 8.2], [-9.33, 0.49, 8.03], [-5.56, 2.27, 9.19], [-6.53, 4.09, 9.32], [-5.7, 0.22, 9.48], [-8.2, 2.71, 9.72], [-4.43, -1.46, 9.79], [-7.94, 5.72, 9.9], [-6.9, 0.65, 11.25], [-9.55, 0.74, 11.33], [-6.54, 3.64, 11.42], [-3.04, -1.03, 11.56], [-8.27, 2.4, 11.77], [-9.2, 4.22, 12.01], [-4.79, -1.31, 12.74], [-5.68, 0.51, 13.04], [-4.79, -3.32, 13.24], [-2.13, -0.69, 13.34], [-9.71, 2.19, 13.45], [-7.05, 2.24, 13.5], [-6.91, 4.42, 14.9], [-9.57, 4.47, 14.95], [-5.68, 0.07, 15.06], [-8.34, 2.69, 15.17], [-2.13, -1.13, 15.36], [-8.34, 0.69, 15.67], [-10.11, 2.43, 16.37], [-4.85, -3.02, 16.68], [-10.11, 0.43, 16.88], [-7.45, 3.06, 16.98], [-3.56, -1.35, 17.09], [-7.05, 5.98, 17.14], [-6.08, 0.88, 18.54], [-8.74, 0.94, 18.59], [-4.85, -3.47, 18.7], [-2.19, -0.84, 18.8], [-7.45, 2.61, 19.0], [-8.34, 4.44, 19.31], [-3.97, -1.11, 19.98], [-10.16, 0.73, 20.29], [-10.09, 4.17, 20.5], [-1.31, -0.49, 20.65], [-8.86, 2.4, 20.74], [-6.22, 2.45, 20.79], [-6.09, 4.61, 22.16], [-8.74, 4.64, 22.26], [-10.18, 0.41, 22.28], [-7.48, 2.93, 22.51], [-1.3, -0.91, 22.72], [-7.41, 0.89, 22.92], [-9.18, 2.6, 23.84], [-4.03, -2.82, 23.93], [-9.1, 0.51, 24.0], [-6.66, 3.46, 24.4], [-2.79, -1.11, 24.32], [-6.1, 6.26, 24.25], [-12.34, -3.11, 7.7], [-5.06, 4.27, 7.75], [-12.04, -0.11, 7.83], [-3.88, 2.59, 8.07], [-13.59, -1.35, 8.2], [-4.01, 0.49, 8.03], [-10.05, -5.01, 9.19], [-11.02, -3.19, 9.32], [-0.38, 0.22, 9.48], [-2.88, 2.71, 9.72], [-5.26, 5.82, 9.79], [-12.43, -1.56, 9.9], [-1.58, 0.65, 11.25], [-4.23, 0.74, 11.33], [-11.03, -3.64, 11.42], [-13.68, -1.03, 11.56], [-2.95, 2.4, 11.77], [-3.88, 4.22, 12.01], [-5.62, 5.97, 12.74], [-10.16, -6.77, 13.04], [-5.62, 3.96, 13.24], [-12.77, -0.69, 13.34], [-4.39, 2.19, 13.45], [-11.54, -5.04, 13.5], [-11.4, -2.86, 14.9], [-4.25, 4.47, 14.95], [-0.36, 0.07, 15.06], [-3.02, 2.69, 15.17], [-12.77, -1.13, 15.36], [-3.02, 0.69, 15.67], [-4.79, 2.43, 16.37], [-5.68, 4.26, 16.68], [-4.79, 0.43, 16.88], [-11.94, -4.22, 16.98], [-14.2, -1.35, 17.09], [-11.54, -1.3, 17.14], [-0.76, 0.88, 18.54], [-3.42, 0.94, 18.59], [-5.68, 3.81, 18.7], [-12.82, -0.84, 18.8], [-11.94, -4.67, 19.0], [-12.82, -2.84, 19.31], [-14.6, -1.1, 20.03], [-4.86, 0.72, 20.27], [-4.79, 4.16, 20.5], [-11.92, -0.48, 20.63], [-3.57, 2.4, 20.68], [-10.72, -4.81, 20.79], [-10.54, -2.6, 22.12], [-13.23, -2.52, 22.27], [-4.83, 0.22, 22.25], [-12.02, -4.34, 22.46], [-11.86, -0.91, 22.67], [-2.22, 0.93, 22.97], [-4.12, 2.61, 23.43], [-4.89, 4.46, 23.91], [-4.01, 0.59, 23.95], [-11.13, -3.96, 24.19], [-13.43, -1.29, 24.64], [-10.59, -0.95, 24.28], [-7.03, -3.11, 7.7], [-9.54, -3.01, 7.75], [-6.72, -0.11, 7.83], [-8.37, -4.69, 8.07], [-8.27, -1.35, 8.2], [-14.65, 0.49, 8.03], [-10.88, 2.27, 9.19], [-5.7, -3.19, 9.32], [-11.02, 0.22, 9.48], [-7.37, -4.57, 9.72], [-9.75, -1.46, 9.79], [-7.11, -1.56, 9.9], [-12.22, 0.65, 11.25], [-14.87, 0.74, 11.33], [-5.71, -3.64, 11.42], [-8.36, -1.03, 11.56], [-7.43, -4.88, 11.77], [-8.37, -3.06, 12.01], [-10.11, -1.31, 12.74], [-11.0, 0.51, 13.04], [-10.11, -3.32, 13.24], [-7.45, -0.69, 13.34], [-8.88, -5.09, 13.45], [-12.37, 2.24, 13.5], [-6.08, -2.86, 14.9], [-8.74, -2.81, 14.95], [-10.99, 0.07, 15.06], [-7.51, -4.58, 15.17], [-7.45, -1.13, 15.36], [-13.65, 0.69, 15.67], [-9.28, -4.85, 16.37], [-10.16, -3.02, 16.68], [-9.28, -6.85, 16.88], [-6.62, -4.22, 16.98], [-8.88, -1.35, 17.09], [-6.22, -1.3, 17.14], [-11.4, 0.88, 18.54], [-14.06, 0.94, 18.59], [-10.16, -3.47, 18.7], [-7.51, -0.84, 18.8], [-6.62, -4.67, 19.0], [-7.5, -2.84, 19.31], [-9.27, -1.11, 20.02], [-9.35, -6.56, 20.32], [-9.25, -3.13, 20.48], [-6.63, -0.51, 20.62], [-8.05, -4.92, 20.71], [-11.55, 2.47, 20.81], [-5.2, -2.63, 22.15], [-7.9, -2.77, 22.22], [-9.37, -6.83, 22.35], [-6.63, -4.39, 22.53], [-6.58, -1.03, 22.67], [-12.89, 0.83, 23.0], [-8.45, -4.65, 24.09], [-9.48, -2.82, 23.88], [-14.54, 0.53, 24.11], [-5.7, -3.95, 24.21], [-8.06, -1.28, 24.15], [-5.3, -1.04, 24.39], [-14.77, 0.41, 42.68], [-8.9, -3.54, 42.7], [-12.0, 0.15, 42.2], [-9.12, -0.24, 42.26], [-11.93, 0.08, 39.44], [-6.04, -3.91, 39.39], [-9.04, -0.32, 39.37], [-9.47, -3.09, 39.18], [-12.36, -2.7, 36.46], [-12.56, 0.58, 36.25], [-9.48, -3.06, 36.25], [-6.61, -3.43, 36.04], [-9.46, -2.99, 33.35], [-9.66, 0.29, 33.14], [-6.58, -3.35, 33.14], [-13.12, 1.13, 32.93], [-9.91, -5.77, 30.21], [-9.99, -2.51, 30.17], [-13.26, 1.2, 30.05], [-10.35, 0.83, 30.0], [-13.21, 1.13, 27.0], [-10.58, -5.27, 26.71], [-13.31, -1.71, 26.94], [-10.5, -2.07, 27.05], [-11.5, 2.84, 42.68], [-5.63, -1.11, 42.7], [-8.73, 2.58, 42.2], [-5.85, 2.19, 42.26], [-8.66, 2.51, 39.44], [-2.77, -1.48, 39.39], [-5.77, 2.11, 39.37], [-6.2, -0.66, 39.18], [-9.1, -0.27, 36.46], [-9.29, 3.0, 36.25], [-6.21, -0.64, 36.25], [-3.34, -1.0, 36.04], [-6.19, -0.56, 33.35], [-6.39, 2.71, 33.14], [-3.31, -0.92, 33.14], [-9.85, 3.56, 32.93], [-6.58, -3.32, 30.2], [-6.83, -0.08, 29.89], [-9.85, 3.64, 30.05], [-7.04, 3.17, 29.75], [-9.93, 3.61, 27.02], [-6.97, -2.78, 26.47], [-10.4, 0.75, 27.32], [-7.75, 0.59, 26.57], [-8.23, 5.27, 42.68], [-2.36, 1.32, 42.7], [-5.47, 5.0, 42.2], [-12.39, -2.66, 42.26], [-5.39, 4.93, 39.44], [-9.31, -6.33, 39.39], [-12.31, -2.74, 39.37], [-2.93, 1.77, 39.18], [-5.83, 2.15, 36.46], [-6.02, 5.43, 36.25], [-2.95, 1.79, 36.25], [-9.88, -5.86, 36.04], [-2.92, 1.87, 33.35], [-12.93, -2.14, 33.14], [-9.85, -5.78, 33.14], [-6.58, 5.99, 32.93], [-3.29, -0.88, 30.27], [-3.54, 2.39, 29.96], [-6.53, 5.93, 30.02], [-13.47, -1.63, 29.87], [-6.42, 5.99, 27.22], [-3.66, -0.51, 27.11], [-7.08, 3.31, 26.59], [-4.2, 2.78, 26.47]], "largest_force_eV_per_A": 0.016}, "run_times": ["structure search with the learned potential PET-MAD and D3 (252 atoms): 671 s on 16 vCPUs (AMD EPYC).", "r²SCAN+rVV10 potentials and edges of a bulk crystal in our DFT code, 2 runs (4 to 12 atoms): 6 s each on 16 vCPUs (AMD EPYC).", "HSE06 band edges of a bulk crystal in our DFT code (12 atoms): 7 s on 16 vCPUs (AMD EPYC).", "HSE06 band edges of a bulk crystal in our DFT code (4 atoms): 34 s on 16 vCPUs (AMD EPYC).", "r²SCAN+rVV10 relaxation of a slab in our DFT code, 3 runs (72 to 252 atoms): 131 to 1,239 s each on 16 vCPUs (AMD EPYC, Intel Xeon).", "r²SCAN+rVV10 single point of a slab in our DFT code, 3 runs (72 to 252 atoms): 52 to 219 s each on 16 vCPUs (AMD EPYC, Intel Xeon)."]}